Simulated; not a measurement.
{"property": "nucleation of a metal on a surface: a small cluster, flat against heaped", "metal": "Sn", "atoms": 6, "substrate": "bare Si(100), with buckled dimers (p(2×2))", "series": ["Sn clusters on bare Si(100), with buckled dimers (p(2×2)), by the number of atoms", "Clusters of 6 atoms on bare Si(100), with buckled dimers (p(2×2)), by the metal", "Clusters of 6 Sn atoms, by the substrate"], "slab": "The slab was cut from the bulk crystal, with 7 atomic layers and an H-capped back. The lowest 2 layers and their H are held. Its cell has 72 atoms. The p(2×2) buckling stands in for the real face's closely related c(4×2).", "method": "Plane-wave PAW DFT, with a dipole correction, a 2×2 k-mesh shifted off Γ and 0.03 eV of Gaussian smearing, from which the energies are extrapolated to none. r²SCAN+rVV10 (cutoff 510 eV) chose the structures. PBEsol (510 eV) and rev-vdW-DF2 (510 eV) relaxed those again wherever they give a value, with no wider search. All are on r²SCAN+rVV10's lattice. HSE06+D3(BJ) (510 eV) gives single points on r²SCAN+rVV10's structures. In the DFT code each final energy had a search for lower electronic states with collinear spins, which doesn't try every magnetic order. There is no spin–orbit, zero-point or thermal term, and no vibrations were calculated. The free atom is in each method's lowest state, which needn't be the real atom's.", "search": "The learned potentials PET-MAD-S v1.6.0 and PET-OMat-S v1.0.0 (with D3) and a third one relaxed 490 random, grown and altered starts, and any that split or came within 4.3 Å of its periodic image was dropped. r²SCAN+rVV10 at 450 eV on a 1×1 k-mesh shifted off Γ began to relax 22 of their low structures, and went on with 6, of which 4 had the full settings. A potential also chose some of the relaxations' steps, but every structure here ends on DFT's own forces (at most 0.06 eV/Å, or 0.08 in the other relaxed methods). In rev-vdW-DF2 the lone adatom is a lower one, at another site or spin than the one that is printed, from a separate search for its diffusion in the same cell. The clusters had no such search, so that is left out of the agreement on the binding's sign.", "definitions": "A cluster is heaped if an atom sits on top of others, or stands over 1.2 Å above one and clearly further from the slab, so an upright one counts. Any other is called flat, and can be tilted, puckered or even three-dimensional. Either may be a saddle. One under which a bond of the slab has parted counts apart, as reacted. Reactions, alloying and defects weren't searched for. But for their difference, the energies are of the lower of flat and heaped, and a positive binding is a gain.", "known_errors": "This method missed our own marks against measurements. In r²SCAN+rVV10, dimers' binding on metals had a median error of 47% (0.09 eV; always guessing the measured median gives 34%), too strong in 6 of 14, with the right sign in 10 of 11 changes over 0.1 eV. Lone atoms' binding, nearly all on metals, had a median error of 26% (0.53 eV; always guessing the measured median gives 15%), too strong in 21 of 26, with the right sign in 48 of 62 changes over 0.1 eV. Whether the flat cluster of six is the lower gave the observed wetting in 50 of 59 pairs, and wrongly said 'wets' in 9 and 'does not wet' in 0, while guessing that metals alone are wetted gets 50. No nitride, silica or passivated face was among these. A search of twice the effort from another seed, on 25 random pairs of this sort, ended over 0.1 eV lower for 8 of 129 structures and as much higher for 1 (by at most 1.2 eV, or 11% of that one's binding against free atoms). It found 6 forms that the first hadn't, and missed 3. With a denser mesh (and a metal one layer thicker) or a wider sheet, the binding per atom of 12 clusters of four against free atoms moved by at most 0.09 eV (2%). Heaped less flat moved by at most 0.11 eV (10% of its mean size), but for one case whose new search missed the lowest heap, by 2.0 eV.", "doubts": ["Some of these results are doubtful; see the notes after them."], "note": "Its flat form's atoms differ in height by 1.1 Å, so that form isn't a level layer.", "energies_eV": {"heaped less flat, for the whole cluster (positive if flat is lower)": {"r²SCAN+rVV10": 0.52, "PBEsol": 0.68, "rev-vdW-DF2": 0.74, "HSE06+D3(BJ)": 0.52}, "binding per atom, against lone adatoms": {"r²SCAN+rVV10": 0.28, "PBEsol": 0.32, "rev-vdW-DF2": 0.32, "HSE06+D3(BJ)": 0.34}, "binding of the last atom, against a lone adatom": {"r²SCAN+rVV10": -0.13, "PBEsol": -0.05, "rev-vdW-DF2": -0.06}, "binding per atom, against free atoms": {"r²SCAN+rVV10": 3.77, "PBEsol": 3.87, "rev-vdW-DF2": 3.64, "HSE06+D3(BJ)": 3.82}, "binding against two clusters, of 4 and 2 atoms": {"r²SCAN+rVV10": -0.03, "PBEsol": 0.42, "rev-vdW-DF2": 0.43, "HSE06+D3(BJ)": 0.17}, "binding against two clusters, of 3 and 3 atoms": {"r²SCAN+rVV10": -0.43, "PBEsol": -0.01, "rev-vdW-DF2": 0.04}}, "agreement_on_the_sign": {"heaped less flat, for the whole cluster (positive if flat is lower)": "all 4 methods agree", "binding per atom, against lone adatoms": "all 3 methods agree"}, "structures_in_r²SCAN+rVV10": {"surface_cell_ang": [[10.87, 0.0], [0.0, 10.87]], "flat": {"shape": "three-dimensional", "raised_atoms": 0, "distances_between_neighbours_ang": [2.89, 3.01, 3.18, 3.18, 3.18, 3.22], "each_atom's_nearest_in_the_slab_ang": ["Si 2.86", "Si 2.80, Si 2.81, Si 2.87", "Si 2.69, Si 2.83", "Si 2.68, Si 2.68", "Si 2.60, Si 2.79", "Si 2.65, Si 2.76"], "heights_over_the_clean_slab's_highest_atom_but_H_ang": [2.15, 1.11, 2.17, 2.19, 2.04, 2.04], "largest_move_of_a_slab_atom_but_H_ang": 0.6, "bader_charge_e": 1.25, "atoms'_Hirshfeld_moments_muB": [0.0, 0.0, 0.0, 0.0, 0.0, 0.0], "moment_of_the_cell_muB": 0.0, "highest_filled_and_lowest_empty_level_on_the_mesh_from_the_vacuum_eV": [-4.58, -3.77], "binding_within_the_cluster_lifted_off_and_frozen_eV": 10.51, "binding_of_that_frozen_cluster_to_the_slab_eV": 12.09, "distance_to_its_periodic_image_ang": 4.5, "atoms_from_its_middle_ang": ["Sn -1.47 0.13 0.20", "Sn 1.06 3.69 -0.84", "Sn 3.97 2.96 0.22", "Sn -3.74 -4.73 0.24", "Sn -1.48 -2.76 0.09", "Sn 1.66 0.71 0.09"], "nearest_slab_atoms_ang": ["Si -0.36 -3.05 -2.24", "Si 2.40 -0.27 -2.25", "Si -3.03 -5.70 -2.15", "Si -4.72 -3.97 -2.13", "Si 5.06 2.37 -2.17", "Si 0.71 1.40 -2.41", "Si -2.06 -1.29 -2.21", "Si 3.41 4.08 -2.32", "Si 1.61 3.24 -3.62"]}, "heaped": {"shape": "three-dimensional", "raised_atoms": 1, "distances_between_neighbours_ang": [2.82, 2.87, 2.9, 2.92, 2.92, 3.01, 3.21, 3.27, 3.69], "each_atom's_nearest_in_the_slab_ang": ["Si 2.63", "Si 2.64", "Si 4.62", "Si 2.70", "Si 2.69, Si 2.71", "Si 2.64"], "heights_over_the_clean_slab's_highest_atom_but_H_ang": [1.93, 1.69, 3.93, 2.42, 1.72, 2.11], "largest_move_of_a_slab_atom_but_H_ang": 0.69, "atoms'_Hirshfeld_moments_muB": [0.0, 0.0, 0.0, 0.0, 0.0, 0.0], "moment_of_the_cell_muB": 0.0, "highest_filled_and_lowest_empty_level_on_the_mesh_from_the_vacuum_eV": [-4.75, -4.12], "binding_within_the_cluster_lifted_off_and_frozen_eV": 12.81, "binding_of_that_frozen_cluster_to_the_slab_eV": 9.26, "distance_to_its_periodic_image_ang": 6.0, "atoms_from_its_middle_ang": ["Sn 0.90 0.93 -0.37", "Sn -2.36 0.98 -0.61", "Sn 1.10 -1.15 1.63", "Sn -0.86 3.32 0.12", "Sn 2.37 -2.56 -0.58", "Sn -1.15 -1.53 -0.19"], "nearest_slab_atoms_ang": ["Si 2.11 0.31 -2.63", "Si -0.53 -2.35 -2.62", "Si -4.12 1.27 -2.55", "Si 3.79 -1.44 -2.57", "Si -1.47 3.94 -2.44", "Si 1.24 -4.00 -2.57"]}}, "states_in_HSE06+D3(BJ)": {"flat": {"moment_of_the_cell_muB": 0.0, "highest_filled_and_lowest_empty_level_on_the_mesh_from_the_vacuum_eV": [-4.67, -3.58]}, "heaped": {"moment_of_the_cell_muB": 0.0, "highest_filled_and_lowest_empty_level_on_the_mesh_from_the_vacuum_eV": [-4.82, -3.92]}, "clean slab": {"band_edges_from_the_vacuum_on_a_2x2_mesh_through_Gamma_eV": [-5.52, -4.79]}, "D3's_part_of_heaped_less_flat_which_can_jump_with_coordination_eV": 0.02}, "lone_adatom": {"binding_against_the_free_atom_eV": {"r²SCAN+rVV10": 3.48, "PBEsol": 3.55, "rev-vdW-DF2": 3.31, "HSE06+D3(BJ)": 3.47}, "in_r²SCAN+rVV10": {"each_atom's_nearest_in_the_slab_ang": ["Si 2.67, Si 2.67, Si 2.79"], "heights_over_the_clean_slab's_highest_atom_but_H_ang": [0.97], "largest_move_of_a_slab_atom_but_H_ang": 0.56, "bader_charge_e": 0.41, "atoms'_Hirshfeld_moments_muB": [0.0], "moment_of_the_cell_muB": 0.0, "highest_filled_and_lowest_empty_level_on_the_mesh_from_the_vacuum_eV": [-4.91, -4.32]}}, "free_atom's_unpaired_electrons": {"r²SCAN+rVV10": 2.0, "PBEsol": 2.0, "rev-vdW-DF2": 2.0, "HSE06+D3(BJ)": 2.0}, "clean_slab_in_r²SCAN+rVV10": {"band_edges_from_the_vacuum_on_a_2x2_mesh_through_Gamma_eV": [-5.36, -4.98]}, "other_runs": "Those of the lone adatom, the clean slab and the other references are in this pair's record of two atoms, and each smaller cluster's in its own.", "notes_on_the_results": {"doubts": ["Under the lone adatom, a slab atom over 4.5 Å away moved by 0.5 Å, so its energy may include a change of the surface itself.", "With 6 Sn a learned potential gave a lower structure that came too near its periodic image, such as an endless chain, so a larger cell may hold a lower and longer shape.", "The program questioned the state or energy of the lone adatom in HSE06+D3(BJ) (dispersion_reference_change), the free atom in PBEsol (fractionally_occupied_shell), the free atom in rev-vdW-DF2 (fractionally_occupied_shell) and the clean slab in HSE06+D3(BJ) (dispersion_reference_change)."]}, "run_times": ["relaxations with a learned potential, and not DFT, 5 runs (78 atoms): 1 to 21 s each on one shared H100.", "search for a cluster's structures on the learned potential PET-MAD-S v1.6.0 (78 atoms): 503 s on 8 vCPUs (AMD EPYC).", "search for a cluster's structures on the learned potential PET-OMat-S v1.0.0 (78 atoms): 299 s on 8 vCPUs (AMD EPYC).", "r²SCAN+rVV10 points of a first look at a cluster, in the DFT code, 7 runs (78 atoms): 57 to 106 s each on 8 vCPUs (AMD EPYC, AMD EPYC 9755, Intel Xeon).", "r²SCAN+rVV10 points of a first look at a cluster (first steps chosen on PET-MAD-S v1.6.0, corrected to them), in the DFT code, 8 runs (78 atoms): 94 to 221 s each on 8 vCPUs (AMD EPYC, AMD EPYC 9755, Intel Xeon).", "r²SCAN+rVV10 points of a first look at a cluster (first steps chosen on PET-OMat-S v1.0.0, corrected to them), in the DFT code, 7 runs (78 atoms): 62 to 141 s each on 8 vCPUs (AMD EPYC, AMD EPYC 9755, Intel Xeon).", "r²SCAN+rVV10 points that relax a cluster, in the DFT code, 2 runs (78 atoms): 16 to 22 s each on 8 vCPUs (AMD EPYC 9755).", "r²SCAN+rVV10 points that relax a cluster (first steps chosen on PET-OMat-S v1.0.0, corrected to them), in the DFT code, 2 runs (78 atoms): 114 to 146 s each on 8 vCPUs (AMD EPYC 9755).", "r²SCAN+rVV10 points that relax a cluster (first steps chosen on PET-MAD-S v1.6.0, corrected to them), in the DFT code, 2 runs (78 atoms): 73 to 81 s each on 8 vCPUs (AMD EPYC 9755).", "r²SCAN+rVV10 points that relax a cluster, with the search for lower states, in the DFT code, 2 runs (78 atoms): 150 to 208 s each on 16 vCPUs (AMD EPYC, Intel Xeon 6975P-C).", "r²SCAN+rVV10 points that relax a cluster, with the search for lower states (first steps chosen on PET-MAD-S v1.6.0, corrected to them), in the DFT code (78 atoms): 397 s on 16 vCPUs (AMD EPYC 9755).", "r²SCAN+rVV10 points that relax a cluster, with the search for lower states (first steps chosen on PET-OMat-S v1.0.0, corrected to them), in the DFT code (78 atoms): 309 s on 16 vCPUs (Intel Xeon).", "PBEsol points that relax a cluster, with the search for lower states, in the DFT code (78 atoms): 105 s on 16 vCPUs (Intel Xeon 6975P-C).", "rev-vdW-DF2 points that relax a cluster, with the search for lower states, in the DFT code (78 atoms): 137 s on 16 vCPUs (AMD EPYC 9755).", "HSE06+D3(BJ) single point of a cluster on its slab, with the search for lower states, in the DFT code, 2 runs (78 atoms): 31 s each on one H100.", "r²SCAN+rVV10 single points of a cluster lifted off its slab, with the search for lower states, in the DFT code, 2 runs (6 atoms): 272 to 679 s each on 8 vCPUs (AMD EPYC 9755).", "PBEsol points that relax a cluster, with the search for lower states (first steps chosen on PET-OMat-S v1.0.0, corrected to them), in the DFT code (78 atoms): 208 s on 16 vCPUs (Intel Xeon 6975P-C).", "rev-vdW-DF2 points that relax a cluster, with the search for lower states (first steps chosen on PET-OMat-S v1.0.0, corrected to them), in the DFT code (78 atoms): 306 s on 16 vCPUs (AMD EPYC)."]}